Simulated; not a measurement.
{"property": "how strain changes a point defect's energies", "host": "monoclinic HfO2", "formula": "HfO2", "defect": "Cr on a site of Hf", "symbol": "Cr_Hf", "method": "Plane-wave PAW DFT, in a supercell of 144 sites with one k-point away from Γ, Gaussian smearing of 0.01 eV and no symmetry, at 0 K and without vibrations, dispersion or spin–orbit coupling. Each charge starts from its own lowest site, structure and spin, which a search of many sites, rebonded shapes and random moves had found in r²SCAN and HSE06, without strain. HSE06 relaxed the atoms to 0.005 eV/Å without strain, and to 0.01 at each strain of the series. DD-r²SCAN and r²SCAN each moved the atoms again, without strain. Each method has its own lattice and elastic constants, and its cutoff's middle is 510 eV in HSE06, 570 eV in DD-r²SCAN and 570 eV in r²SCAN. DD-r²SCAN is a dielectric-dependent global hybrid on r²SCAN, whose 22.0% of exact exchange is the inverse of r²SCAN's optical permittivity. Each relaxed cell was searched for lower electronic states, with an open shell's net spin held. A strained one starts from the unstrained structure and magnetic order, so another form may come lower under strain. Dipoles come from the stress less the perfect supercell's, averaged over the defect's own symmetry. Charged formation energies have Kumagai and Oba's correction, with r²SCAN's static permittivity and its slope in the strain. Their dipoles take the band edge's own slope, in place of the program's estimated offset.", "known_error": "Against measurements, and as a share of their mean size, HSE06 missed the volumes of 12 dopants in Si, Ge, GaAs and diamond by 20% on average, the pressure shifts of 16 levels in Si, Ge, GaAs and InP by 19%, and the traceless dipoles of 6 defects in Si and diamond by 26%, with every clear sign right. Most of those levels' shifts are largely the band's own. No other host was checked, and so no oxide or nitride.", "definitions": "Strain and stress are positive in tension. The conventional cell's a lies along x and its b in the plane of x and y, and tensors are listed as xx, yy, zz, yz, xz and xy. The elastic dipole is minus the formation energy's slope in the strain, with the atoms' chemical potentials fixed. The relaxation volume is that energy's slope in the pressure, where 1 Å³ is 6.24 meV/GPa. It's the crystal's change of volume at a fixed number of sites. An atom's listed neighbours are only its nearest, and may leave out bonds that are over about a tenth longer. A charged defect's values depend on where its electrons go, and have the Fermi level tied to the valence band's top unless they name the conduction band. Where a strain splits either edge, dipoles and slopes take its mean, while the series takes the highest valence state and the lowest conduction one. Under biaxial strain the crystal is a film on the named plane with a free face, and under uniaxial stress a bar along the named direction with free sides, both by linear elasticity. The values hold only for the printed form and its copies under the host's symmetry. Any form on an unlike site or along an unlike bond wasn't strained, though it can lie close in energy and have slopes of the other sign.", "notes": ["By the search it can also take the charge +1 and +2, at which it wasn't strained.", "All the methods share a supercell and k-point that needn't have the host's symmetry. Where an unpaired electron has nearly equal orbitals to choose from, that can pick one or turn the dipole."], "host_crystal": {"space_group": "P2_1/c", "a_b_c_Å": {"HSE06": [5.127, 5.174, 5.302], "DD-r²SCAN": [5.102, 5.164, 5.274], "r²SCAN": [5.113, 5.182, 5.295]}, "β_in_HSE06_degrees": 99.6, "volume_per_atom_Å3": {"HSE06": 11.56, "DD-r²SCAN": 11.42, "r²SCAN": 11.53}, "bulk_modulus_GPa": {"HSE06": 209, "DD-r²SCAN": 202, "r²SCAN": 195}, "elastic_constants_in_HSE06_GPa": {"C11": 358, "C12": 180, "C13": 107, "C15": 45, "C22": 421, "C23": 174, "C25": -9, "C33": 305, "C35": 2, "C44": 97, "C46": -11, "C55": 101, "C66": 141}, "band_gap_eV": {"HSE06": 5.72, "DD-r²SCAN": 6.59, "r²SCAN": 4.59}, "gap_under_pressure_meV_per_GPa": {"HSE06": 0.4, "DD-r²SCAN": 7.8, "r²SCAN": 5.4}, "dipole_to_add_per_unit_charge_for_the_conduction_band_in_HSE06_eV": [0.9, 1.7, -2.1, 0.0, -2.7, 0.0]}, "states": [{"charge": 0, "net_spin_μB": 2, "structure_in_HSE06": {"point_group_within_0.04_Å": "1", "in_words": "One Cr has 3 O at 1.79 to 1.88 Å and 2 O at 2.05 to 2.19 Å, and lies 0.28 Å from a site of Hf, which in the perfect crystal has 7 neighbours at a mean 2.15 Å. The largest moments, in μB, are 1.98 on Cr.", "nearest_atoms_Å": ["Cr 0.00 0.00 0.00", "O 1.41 -1.10 0.13", "O 0.86 1.33 -0.86", "O 0.61 0.68 1.65", "O -1.63 1.03 0.69", "O -1.22 -1.52 1.00"]}, "Bader_charges_and_volumes_in_HSE06": "Cr +2.14 e and 7.4 Å³; the perfect host's Hf +2.77 e and 9.8 Å³; the perfect host's O -1.39 e and 12.5 Å³", "elastic_dipole_eV": {"HSE06": [-6.8, -11.9, -1.8, -0.8, 2.9, -4.0], "DD-r²SCAN": [-6.8, -12.7, -1.3, -0.6, 2.7, -4.5], "r²SCAN": [-6.0, -11.5, -1.2, -0.6, 2.5, -4.1]}, "relaxation_volume_Å3": {"HSE06": -4.3, "DD-r²SCAN": -3.8, "r²SCAN": -3.7}, "slopes_of_the_formation_energy": {"meV_per_%_of_biaxial_strain": {"(0 0 1)": {"HSE06": 180, "DD-r²SCAN": 191, "r²SCAN": 172}}, "meV_per_%_of_strain_under_uniaxial_stress": {"[1 0 0]": {"HSE06": 34, "DD-r²SCAN": 29, "r²SCAN": 27}}}}, {"charge": -1, "net_spin_μB": 3, "structure_in_HSE06": {"point_group_within_0.04_Å": "1", "in_words": "One Cr has 6 O at 1.92 to 2.21 Å, and lies 0.26 Å from a site of Hf, which in the perfect crystal has 7 neighbours at a mean 2.15 Å. The largest moments, in μB, are 2.80 on Cr.", "nearest_atoms_Å": ["Cr 0.00 0.00 0.00", "O 1.63 -1.02 0.09", "O 0.66 0.74 1.66", "O 1.01 1.51 -0.92", "O -1.14 -1.44 0.98", "O -1.64 1.17 0.73", "O -0.75 -1.30 -1.62"]}, "Bader_charges_and_volumes_in_HSE06": "Cr +1.93 e and 8.2 Å³", "elastic_dipole_eV": {"HSE06": [-0.7, -8.9, -3.2, -0.4, 1.6, -3.3], "DD-r²SCAN": [0.1, -9.4, -1.5, -0.4, 1.2, -3.4], "r²SCAN": [0.1, -8.9, -1.7, -0.4, 1.3, -3.3]}, "relaxation_volume_Å3": {"HSE06": -2.4, "DD-r²SCAN": -1.2, "r²SCAN": -1.4}, "relaxation_volume_with_the_Fermi_level_at_the_conduction_band_Å3": {"HSE06": -2.5, "DD-r²SCAN": -2.4, "r²SCAN": -2.3}, "slopes_of_the_formation_energy": {"meV_per_%_of_biaxial_strain": {"(0 0 1)": {"HSE06": 71, "DD-r²SCAN": 82, "r²SCAN": 76}}, "meV_per_%_of_strain_under_uniaxial_stress": {"[1 0 0]": {"HSE06": -24, "DD-r²SCAN": -34, "r²SCAN": -31}}}}, {"charge": -2, "net_spin_μB": 4, "structure_in_HSE06": {"point_group_within_0.04_Å": "1", "in_words": "One Cr has 4 O at 1.98 to 2.13 Å, and lies 0.47 Å from a site of Hf, which in the perfect crystal has 7 neighbours at a mean 2.15 Å. The largest moments, in μB, are 3.61 on Cr.", "nearest_atoms_Å": ["Cr 0.00 0.00 0.00", "O 1.01 1.67 -0.30", "O 1.58 -1.02 0.68", "O -0.90 -1.51 -1.05", "O -1.34 1.10 -1.23"]}, "Bader_charges_and_volumes_in_HSE06": "Cr +1.51 e and 10.6 Å³", "elastic_dipole_eV": {"HSE06": [10.0, 6.0, 0.3, 0.7, -1.9, 2.4], "DD-r²SCAN": [10.6, 5.3, 1.8, 0.7, -1.8, 2.4], "r²SCAN": [9.6, 4.9, 1.3, 0.8, -2.0, 2.2]}, "relaxation_volume_Å3": {"HSE06": 4.0, "DD-r²SCAN": 4.9, "r²SCAN": 4.5}, "relaxation_volume_with_the_Fermi_level_at_the_conduction_band_Å3": {"HSE06": 3.9, "DD-r²SCAN": 2.4, "r²SCAN": 2.7}, "slopes_of_the_formation_energy": {"meV_per_%_of_biaxial_strain": {"(0 0 1)": {"HSE06": -163, "DD-r²SCAN": -147, "r²SCAN": -138}}, "meV_per_%_of_strain_under_uniaxial_stress": {"[1 0 0]": {"HSE06": -85, "DD-r²SCAN": -93, "r²SCAN": -86}}}}], "levels": [{"transition": "(0/-1)", "above_the_valence_band_eV": {"HSE06": 1.48, "DD-r²SCAN": 1.66, "r²SCAN": 1.14}, "growth_of_its_distance_from_the_valence_band_meV_per_GPa": {"HSE06": 12, "DD-r²SCAN": 17, "r²SCAN": 14}, "growth_of_its_distance_from_the_conduction_band_meV_per_GPa": {"HSE06": -11, "DD-r²SCAN": -9, "r²SCAN": -9}}, {"transition": "(-1/-2)", "above_the_valence_band_eV": {"HSE06": 4.55, "DD-r²SCAN": 5.13, "r²SCAN": 4.09}, "growth_of_its_distance_from_the_valence_band_meV_per_GPa": {"HSE06": 40, "DD-r²SCAN": 38, "r²SCAN": 37}, "growth_of_its_distance_from_the_conduction_band_meV_per_GPa": {"HSE06": -40, "DD-r²SCAN": -30, "r²SCAN": -31}}], "agreement_of_the_methods": "Each of the defect's volumes and slopes has 3 methods. Of the 15 that aren't close to zero, they agree on every sign, and their range is a median 18% of the largest size. They agree on the order of the charges' volumes.", "series_in_HSE06": {"hydrostatic_pressure": {"volume_change_%": [-1.5, 0.0, 1.5], "pressure_GPa": [3.05, 0.0, -3.16], "band_gap_eV": [5.732, 5.718, 5.723], "charge_0": {"change_in_formation_energy_meV": [-80, 0, 84], "mean_distance_from_Cr_to_its_3_nearest_O_Å": [1.827, 1.827, 1.825]}, "charge_-1": {"change_in_formation_energy_meV": [-36, 0, 56], "mean_distance_from_Cr_to_its_5_nearest_O_Å": [2.015, 2.023, 2.032]}, "charge_-2": {"change_in_formation_energy_meV": [88, 0, -74], "mean_distance_from_Cr_to_its_4_nearest_O_Å": [2.03, 2.036, 2.041]}, "(0/-1)_above_the_valence_band_eV": [1.523, 1.478, 1.451], "(-1/-2)_above_the_valence_band_eV": [4.674, 4.551, 4.421]}, "biaxial_strain_on_(0 0 1)": {"strain_%": [-2.0, -1.0, 0.0, 1.0, 2.0], "stress_GPa": [-8.91, -4.41, 0.0, 4.24, 8.28], "volume_change_per_unit_strain": 1.08, "band_gap_eV": [5.882, 5.782, 5.718, 5.67, 5.63], "rise_of_the_valence_top_beyond_its_mean_slope_meV": [-37, -8, 0, -7, -28], "charge_0": {"change_in_formation_energy_meV": [-412, -194, 0, 166, 300], "mean_distance_from_Cr_to_its_3_nearest_O_Å": [1.83, 1.828, 1.827, 1.823, 1.815]}, "charge_-1": {"change_in_formation_energy_meV": [-135, -71, 0, 71, 138], "mean_distance_from_Cr_to_its_5_nearest_O_Å": [2.0, 2.012, 2.023, 2.035, 2.047]}, "charge_-2": {"change_in_formation_energy_meV": [375, 173, 0, -155, -295], "mean_distance_from_Cr_to_its_4_nearest_O_Å": [2.029, 2.03, 2.036, 2.044, 2.053]}, "(0/-1)_above_the_valence_band_eV": [1.755, 1.601, 1.478, 1.383, 1.317], "(-1/-2)_above_the_valence_band_eV": [5.061, 4.795, 4.551, 4.325, 4.117]}, "uniaxial_stress_along_[1 0 0]": {"strain_%": [-1.0, 0.0, 1.0], "stress_GPa": [-2.48, 0.0, 2.59], "volume_change_per_unit_strain": 0.49, "band_gap_eV": [5.737, 5.718, 5.7], "charge_0": {"change_in_formation_energy_meV": [-32, 0, 36], "mean_distance_from_Cr_to_its_3_nearest_O_Å": [1.826, 1.827, 1.827]}, "charge_-1": {"change_in_formation_energy_meV": [26, 0, -22], "mean_distance_from_Cr_to_its_5_nearest_O_Å": [2.019, 2.023, 2.028]}, "charge_-2": {"change_in_formation_energy_meV": [83, 0, -89], "mean_distance_from_Cr_to_its_4_nearest_O_Å": [2.032, 2.036, 2.04]}, "(0/-1)_above_the_valence_band_eV": [1.537, 1.478, 1.421], "(-1/-2)_above_the_valence_band_eV": [4.608, 4.551, 4.483]}}, "run_times": ["HSE06 relaxation and search for lower states of the perfect supercell, in the DFT code (144 atoms): 42 s on one H200.", "HSE06 relaxation and search for lower states, in the DFT code, 3 runs (144 atoms): 36 to 47 s each on one H200.", "HSE06 relaxations and searches for lower states under strain of the perfect supercell, in the DFT code, 2 runs (144 atoms): 76 to 92 s each on one H200.", "HSE06 relaxations and searches for lower states under strain of the perfect supercell, in the DFT code (144 atoms): 138 s on one H100.", "HSE06 relaxations and searches for lower states under strain, in the DFT code, 3 runs (144 atoms): 235 to 315 s each on one H200.", "DD-r²SCAN relaxation and search for lower states of the perfect supercell, in the DFT code (144 atoms): 56 s on one H200.", "DD-r²SCAN relaxation and search for lower states, in the DFT code, 3 runs (144 atoms): 55 to 78 s each on one H200.", "r²SCAN relaxation and search for lower states of the perfect supercell, in the DFT code (144 atoms): 178 s on 16 vCPUs (AMD EPYC).", "r²SCAN relaxation and search for lower states, in the DFT code, 3 runs (144 atoms): 165 to 516 s each on 16 vCPUs (AMD EPYC, Intel Xeon)."]}